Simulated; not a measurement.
{"material": "I4₁/amd TiO₂(112) on I4₁/a SrMoO₄(001)", "family": "junctions of semiconductors and insulators", "design": {"substrate": "SrMoO4", "film": "TiO2 I4_1/amd", "fit": 1}, "method": "One abrupt interface between two stoichiometric slabs in vacuum, at 0 K, with the film strained to the substrate. Indices are on the axes of each space group's standard setting. Each crystal was relaxed beforehand in r²SCAN+rVV10 in VASP. The learned potential PET-MAD ranked its faces and endings, and with D3 chose the arrangement, and but for magnetic metals and some other magnets set the film's thinning and inner displacements and each slab's far face, which DFT holds as they are. r²SCAN+rVV10 in our DFT code (PAW, 480 eV, dipole correction) relaxed up to 6 Å on each side of the interface, and the same atoms of each slab alone, for up to three pairs of endings. The values are those of the pair with the highest work of separation less the cost of its two cuts, which is the potential's less what the bare slabs gain in DFT. Band edges are those of the unstrained bulk crystals in HSE06, plus any spin–orbit shift from r²SCAN in VASP, lined up by the atoms' potentials in each slab's middle, and followed to the interface along any field there.", "check_against_measurements": {"summary": "The valence offsets were compared with published measurements on 103 pairs, whatever face was measured, and the conduction offsets on 40, many of them derived from measured gaps. They were 0.91 and 0.93 eV off (root mean square). Half of the valence offsets were within 0.38 eV, but 19 missed by over 1 eV, and the worst by 3.9 eV. Sorted afterwards, those with a face that is said to be made neutral by a partly filled plane, or with a warning of a field, did no better than predicting no change, and those with a gap of over 6 eV were about 1.2 eV off. The work and the dipole are unchecked. About a fifth of the library was added after this comparison: most of its magnets, ordered alloys and semimetals, every crystal of over 24 atoms, and those with Pr, Nd or a noble gas.", "properties": {"valence offset": {"bar": "missed, with a mean error in a change of 0.92 eV, against a bar of 0.35 and 1.76 for predicting no change", "least_change_taken_as_resolved": "0.95 eV"}, "conduction offset": {"bar": "missed, with a mean error in a change of 0.70 eV, against a bar of 0.35 and 1.42 for predicting no change", "least_change_taken_as_resolved": "0.95 eV"}}}, "known_limit": "Our DFT code often warns that a k-mesh, which is shifted off Γ, lacks the crystal's symmetry. For 107 bulk crystals with that warning, the HSE06 gaps were within 0.1 eV of VASP's. Its effect on the slabs is untested.", "warnings": ["Nothing tests how far the two crystals would react in time, or whether this interface could be grown. Other faces, endings or oxygen contents can give very different values."], "substrate": {"formula": "SrMoO4", "space_group": "I4_1/a", "lattice_lengths_A": [5.392, 5.392, 11.893], "face": "(001)", "cells_in_the_ending": 1, "outer_planes_before_relaxing": "O₂, SrMo at 1.0 Å, O₂ at 2.0 Å, O₂ at 3.0 Å", "on_the_relaxed_bare_face": "each element's outermost atom lies at a depth of 0.0 Å for O, 1.0 Å for Sr and 1.0 Å for Mo", "hse06_gap_eV": 5.18, "r2scan_rvv10_gap_without_spin_orbit_coupling_eV": 4.1, "spin_orbit_coupling_included": true, "bare_ionisation_energy_eV": 8.21, "bare_electron_affinity_eV": 3.02}, "film": {"formula": "TiO2", "space_group": "I4_1/amd", "lattice_lengths_A": [3.785, 3.785, 9.516], "face": "(112)", "cells_in_the_ending": 1, "outer_planes_before_relaxing": "O₂, Ti₂ at 1.0 Å, O₂ at 1.9 Å, O₂ at 2.3 Å", "on_the_relaxed_bare_face": "each element's outermost atom lies at a depth of 0.0 Å for O and 1.0 Å for Ti", "note": "The lattice lengths are the unstrained crystal's, and the bare levels the strained film's.", "hse06_gap_eV": 3.59, "r2scan_rvv10_gap_without_spin_orbit_coupling_eV": 2.48, "spin_orbit_coupling_included": false, "bare_ionisation_energy_eV": 8.78, "bare_electron_affinity_eV": 5.19}, "fit": "1 cell of TiO₂(112) on 1 of SrMoO₄(001), with [11-1] along [100], in 29.1 Å² and 90 atoms; the film is strained by +0.7% and −1.2% in the plane and +0.3% along its normal", "values": {"valence_offset_eV": 0.85, "conduction_offset_eV": -0.74, "work_of_separation_J_per_m2": 1.31, "shortest_distance_across_A": 2.19, "interface_dipole_eV": 1.43, "alignment": "straddling (type I), with the lower conduction edge in TiO₂ and the higher valence edge in TiO₂"}, "standard_errors": {}, "definitions": {"valence_offset_eV": "The film's valence edge less the substrate's.", "conduction_offset_eV": "The film's conduction edge less the substrate's.", "work_of_separation_J_per_m2": "The energy to part the interface into two relaxed slabs, with the film still strained.", "shortest_distance_across_A": "The shortest distance between an atom of the substrate and one of the film.", "interface_dipole_eV": "How far joining raises the film's levels against the substrate's, from where a common vacuum level puts them."}, "search": ["the learned potential PET-MAD, with D3's dispersion, relaxed 32 placings, and has a work of separation of 1.35 J/m² for this one", "SrMoO₄ ends, before relaxing and in one cell of its face, in O₂, SrMo at 1.0 Å, O₂ at 2.0 Å, O₂ at 3.0 Å", "TiO₂ ends, before relaxing and in one cell of its face, in O₂, Ti₂ at 1.0 Å, O₂ at 1.9 Å, O₂ at 2.3 Å"], "other_endings": [], "bonding": "shortest distance across 2.19 Å (Ti–O, the film's atom first); contacts within 1.17 times their covalent radii and 0.7 Å of both atoms' shortest: Ti–O 6.9 per nm² at 2.19–2.26 Å, O–Sr 6.9 per nm² at 2.44–2.55 Å", "structure": {"cell_A": [[5.392, 0.0, 0.0], [0.0, 5.392, 0.0], [0.0, 0.0, 51.84]], "symbols": "O O Sr Mo O O O O Sr Mo O O O O Sr Mo O O O O Sr Mo O O O O Sr Mo O O O O Sr Mo O O O O Sr Mo O O O O Ti Ti O O O O Ti Ti O O O O Ti Ti O O O O Ti Ti O O O O Ti Ti O O O O Ti Ti O O O O Ti Ti O O O O Ti Ti O O", "substrate_atoms": 42, "positions_from_the_learned_potential_A": [[0.83, 4.21, 6.51], [4.55, 1.18, 6.51], [2.69, 2.7, 7.48], [5.39, 0.0, 7.5], [4.1, 4.54, 8.42], [1.29, 0.85, 8.42], [1.27, 3.49, 9.44], [4.12, 1.9, 9.44], [2.69, 0.0, 10.41], [5.39, 2.7, 10.4], [4.63, 3.95, 11.39], [0.76, 1.44, 11.39], [3.46, 1.42, 12.41], [1.93, 3.97, 12.41], [5.39, 5.39, 13.39], [2.7, 2.7, 13.39], [1.42, 1.93, 14.37], [3.97, 3.46, 14.37], [3.97, 0.76, 15.38], [1.42, 4.63, 15.38], [5.39, 2.7, 16.36], [2.7, 5.39, 16.36], [1.93, 1.27, 17.34], [3.46, 4.12, 17.34], [0.76, 4.12, 18.35], [4.63, 1.27, 18.35], [2.7, 2.7, 19.33], [5.39, 5.39, 19.33], [4.12, 4.63, 20.31], [1.27, 0.76, 20.31], [1.29, 3.46, 21.33], [4.11, 1.93, 21.33], [2.69, 5.39, 22.32], [5.39, 2.71, 22.28], [4.66, 4.0, 23.25], [0.77, 1.45, 23.26], [3.45, 1.49, 24.33], [2.0, 3.94, 24.49], [5.36, 0.06, 25.16], [2.72, 2.65, 25.46], [1.55, 1.71, 26.44], [4.04, 3.31, 26.43], [4.21, 3.0, 45.33], [1.51, 1.83, 45.33], [0.32, 2.89, 44.33], [3.02, 1.94, 44.33], [4.88, 1.7, 43.32], [2.18, 3.13, 43.32], [2.81, 0.37, 43.1], [0.11, 4.46, 43.1], [4.45, 0.33, 42.06], [1.76, 4.5, 42.06], [3.49, 4.44, 41.08], [0.79, 0.4, 41.08], [1.42, 3.11, 40.71], [4.12, 1.72, 40.7], [3.12, 3.1, 39.74], [0.43, 1.73, 39.74], [2.13, 1.76, 38.75], [4.84, 3.08, 38.76], [0.12, 0.37, 38.39], [2.81, 4.44, 38.37], [1.83, 0.41, 37.4], [4.52, 4.42, 37.4], [0.84, 4.46, 36.41], [3.54, 0.38, 36.42], [4.22, 3.07, 36.05], [1.51, 1.75, 36.03], [0.53, 3.1, 35.05], [3.23, 1.73, 35.06], [4.93, 1.76, 34.07], [2.24, 3.08, 34.08], [2.92, 0.37, 33.71], [0.22, 4.44, 33.69], [4.63, 0.41, 32.71], [1.93, 4.42, 32.72], [3.65, 4.43, 31.76], [0.96, 0.42, 31.78], [1.59, 3.09, 31.36], [4.28, 1.74, 31.36], [3.29, 3.08, 30.37], [0.61, 1.74, 30.39], [2.28, 1.84, 29.32], [4.97, 2.98, 29.32], [0.33, 0.31, 29.19], [3.02, 4.5, 29.13], [2.17, 0.36, 28.03], [4.83, 4.5, 28.15], [1.04, 4.51, 27.15], [3.8, 0.4, 27.17]], "relaxed_positions_A": [[0.83, 4.21, 6.51], [4.55, 1.18, 6.51], [2.69, 2.7, 7.48], [5.39, 0.0, 7.5], [4.1, 4.54, 8.42], [1.29, 0.85, 8.42], [1.27, 3.49, 9.44], [4.12, 1.9, 9.44], [2.69, 0.0, 10.41], [5.39, 2.7, 10.4], [4.63, 3.95, 11.39], [0.76, 1.44, 11.39], [3.46, 1.42, 12.41], [1.93, 3.97, 12.41], [5.39, 5.39, 13.39], [2.7, 2.7, 13.39], [1.42, 1.93, 14.37], [3.97, 3.46, 14.37], [3.97, 0.76, 15.38], [1.42, 4.63, 15.38], [5.39, 2.7, 16.36], [2.7, 5.39, 16.36], [1.93, 1.27, 17.34], [3.46, 4.12, 17.34], [0.76, 4.12, 18.35], [4.63, 1.27, 18.35], [2.7, 2.7, 19.33], [5.39, 5.39, 19.33], [4.12, 4.63, 20.31], [1.27, 0.76, 20.31], [1.28, 3.46, 21.31], [4.11, 1.93, 21.32], [2.69, 5.39, 22.33], [5.39, 2.71, 22.27], [4.66, 4.0, 23.24], [0.77, 1.45, 23.25], [3.45, 1.49, 24.31], [1.99, 3.93, 24.47], [5.36, 0.06, 25.16], [2.73, 2.65, 25.44], [1.55, 1.72, 26.43], [4.04, 3.32, 26.4], [4.2, 3.0, 45.34], [1.51, 1.83, 45.34], [0.32, 2.89, 44.34], [3.01, 1.94, 44.34], [4.88, 1.7, 43.33], [2.18, 3.13, 43.33], [2.8, 0.38, 43.11], [0.11, 4.46, 43.11], [4.45, 0.33, 42.06], [1.76, 4.5, 42.06], [3.48, 4.44, 41.08], [0.79, 0.4, 41.09], [1.42, 3.11, 40.72], [4.11, 1.73, 40.71], [3.12, 3.1, 39.74], [0.42, 1.73, 39.74], [2.13, 1.77, 38.75], [4.83, 3.08, 38.76], [0.12, 0.37, 38.4], [2.8, 4.44, 38.38], [1.82, 0.41, 37.4], [4.52, 4.42, 37.4], [0.83, 4.46, 36.41], [3.54, 0.39, 36.42], [4.21, 3.07, 36.05], [1.51, 1.75, 36.04], [0.53, 3.1, 35.06], [3.22, 1.73, 35.06], [4.93, 1.77, 34.07], [2.24, 3.08, 34.08], [2.91, 0.37, 33.71], [0.21, 4.44, 33.7], [4.62, 0.41, 32.72], [1.93, 4.42, 32.72], [3.64, 4.43, 31.75], [0.96, 0.42, 31.78], [1.59, 3.1, 31.36], [4.29, 1.75, 31.36], [3.31, 3.09, 30.38], [0.62, 1.74, 30.4], [2.29, 1.83, 29.32], [4.98, 2.99, 29.33], [0.32, 0.32, 29.18], [3.01, 4.49, 29.11], [2.18, 0.37, 28.03], [4.85, 4.5, 28.15], [1.04, 4.52, 27.14], [3.81, 0.41, 27.16]], "largest_force_eV_per_A": 0.007}, "run_times": ["structure search with the learned potential PET-MAD and D3 (90 atoms): 138 s on 16 vCPUs (Intel Xeon).", "r²SCAN+rVV10 potentials and edges of a bulk crystal in our DFT code, 2 runs (6 to 12 atoms): 7 to 10 s each on 16 vCPUs (Intel Xeon).", "HSE06 band edges of a bulk crystal in our DFT code, 2 runs (6 to 12 atoms): 8 to 11 s each on 16 vCPUs (AMD EPYC).", "r²SCAN+rVV10 relaxation of a slab in our DFT code, 3 runs (42 to 90 atoms): 32 to 180 s each on 16 vCPUs (AMD EPYC, Intel Xeon).", "r²SCAN+rVV10 single point of a slab in our DFT code, 3 runs (42 to 90 atoms): 13 to 55 s each on 16 vCPUs (AMD EPYC)."]}